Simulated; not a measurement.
{"property": "segregation of a dopant, solute or vacancy to a planar fault", "host": "TiSi2", "host_structure": "C54", "fault": "stacking fault on (0 0 1), with a shift of 1/4[1 1 0]", "guest": "Ge on a site of Si", "series": ["Guests on sites of Si at the stacking fault on (0 0 1), with a shift of 1/4[1 1 0] in C54 TiSi2"], "definition": "A segregation energy is that of the cell with the guest at a site, less that with it at the reference, 11.8 Å from the fault's middle. A negative one means that the fault binds the guest.", "method": "r²SCAN, with plane waves and PAW, in a fixed periodic cell of 108 sites, in which the faults lie 26 Å apart and the guest 8.2 Å from its images. The learned potential PET-MAD, which knows no charge, relaxed 15 starts, with the guest or its neighbours pushed off each site. r²SCAN relaxed every atom, from each ideal site, keeping each start's symmetry. The plane waves faded out smoothly about a cutoff of 360 eV, with Gaussian smearing of 0.2 eV, and energies are taken to zero width. It was relaxed on 3×3×1 k-points, and its energy is on 9×9×2. The DFT code's search for lower electronic states ran on each final structure, on the coarser mesh, and included magnetic ones. PBEsol and RPBE repeated the main sites as single points on r²SCAN's structures, at 330 and 330 eV. The structures were scaled by 0.996 for PBEsol and 1.011 for RPBE, which brings the pure host to that functional's own volume. There is no spin–orbit coupling, and no vibration or temperature. Neighbours are listed out to 3.07 Å, or to 1.22 times the nearest one's distance if that is more.", "known_errors": "These segregation energies haven't been checked against measurements. Wider or longer cells, or denser k-meshes, moved the energies of ten substitutional solutes in nonmagnetic elemental metals by 0.005 eV (5%) on average, and at most by 0.02. Larger cells weren't tried in compounds. A search with three times the starts and no symmetry changed one of 13 cases drawn at random, none of them an interstitial, by over 0.01 eV. That was Ni in TiN, by 0.06, which can leave its site in several directions. A metal's expansion is an estimate, corrected by the finer mesh's stress and a guessed stiffness, and can differ by 0.05 Å from its relaxed structure's.", "segregation_energy_on_the_site_nearest_the_fault's_middle_eV": {"r2SCAN": -0.023, "PBEsol": -0.021, "RPBE": -0.024}, "agreement": "The methods agree on the sign. They span 0.003, or 13% of their mean size.", "sites": [{"height_ang": 1.06, "segregation_energy_eV": {"r2SCAN": -0.023, "PBEsol": -0.021, "RPBE": -0.024}, "r2SCAN": {"without_the_guest": {"neighbours_ang": "1 Si at 2.511, 1 Si at 2.549, 1 Ti at 2.569, 1 Ti at 2.574, 1 Si at 2.658, 1 Ti at 2.710, 1 Ti at 2.740, 1 Si at 2.751, 1 Ti at 2.804, 1 Si at 2.846", "bader_charge_e": -0.62}, "neighbours_ang": "1 Si at 2.571, 1 Ti at 2.581, 1 Ti at 2.586, 1 Si at 2.600, 1 Si at 2.725, 1 Ti at 2.733, 1 Ti at 2.761, 1 Si at 2.775, 1 Ti at 2.788, 1 Si at 2.857", "move_off_the_site_ang": 0.02, "bader_charge_e": -0.65, "segregation_on_the_coarser_mesh_eV": -0.022}}, {"height_ang": 3.21, "segregation_energy_eV": {"r2SCAN": -0.006, "PBEsol": -0.006, "RPBE": -0.008}, "r2SCAN": {"without_the_guest": {"neighbours_ang": "1 Si at 2.511, 1 Si at 2.539, 1 Ti at 2.551, 1 Ti at 2.558, 1 Si at 2.679, 1 Ti at 2.720, 1 Si at 2.749, 1 Ti at 2.759, 1 Ti at 2.775, 1 Si at 2.826", "bader_charge_e": -0.63}, "neighbours_ang": "1 Ti at 2.564, 1 Ti at 2.570, 1 Si at 2.571, 1 Si at 2.591, 1 Si at 2.741, 1 Ti at 2.741, 1 Ti at 2.765, 1 Si at 2.774, 1 Ti at 2.774, 1 Si at 2.838", "move_off_the_site_ang": 0.02, "bader_charge_e": -0.66, "segregation_on_the_coarser_mesh_eV": -0.007}}, {"height_ang": 5.35, "segregation_energy_eV": {"r2SCAN": -0.016}, "r2SCAN": {"without_the_guest": {"neighbours_ang": "1 Si at 2.518, 1 Si at 2.539, 1 Ti at 2.554, 1 Ti at 2.562, 1 Si at 2.656, 1 Ti at 2.727, 1 Ti at 2.740, 1 Si at 2.786, 1 Ti at 2.786, 1 Si at 2.812", "bader_charge_e": -0.62}, "neighbours_ang": "1 Ti at 2.567, 1 Si at 2.571, 1 Ti at 2.576, 1 Si at 2.590, 1 Si at 2.710, 1 Ti at 2.743, 1 Ti at 2.754, 1 Ti at 2.781, 1 Si at 2.808, 1 Si at 2.827", "move_off_the_site_ang": 0.02, "bader_charge_e": -0.64, "segregation_on_the_coarser_mesh_eV": -0.015}}, {"height_ang": 9.62, "segregation_energy_eV": {"r2SCAN": 0.0}, "r2SCAN": {"without_the_guest": {"neighbours_ang": "2 Si at 2.521, 2 Ti at 2.546, 1 Si at 2.677, 2 Ti at 2.739, 1 Ti at 2.775, 2 Si at 2.787", "bader_charge_e": -0.62}, "neighbours_ang": "2 Ti at 2.560, 2 Si at 2.574, 1 Si at 2.730, 2 Ti at 2.753, 1 Ti at 2.772, 2 Si at 2.807", "move_off_the_site_ang": 0.02, "bader_charge_e": -0.65, "segregation_on_the_coarser_mesh_eV": 0.0}}, {"height_ang": 11.75, "role": "the reference", "stands_at_eV": 0.0, "r2SCAN": {"without_the_guest": {"neighbours_ang": "2 Si at 2.521, 2 Ti at 2.546, 1 Si at 2.675, 2 Ti at 2.738, 1 Ti at 2.777, 2 Si at 2.789", "bader_charge_e": -0.62}, "neighbours_ang": "2 Ti at 2.561, 2 Si at 2.574, 1 Si at 2.726, 2 Ti at 2.752, 1 Ti at 2.773, 2 Si at 2.808", "move_off_the_site_ang": 0.01, "bader_charge_e": -0.65}}], "relaxation_volume_at_the_reference_from_the_cell's_pressure_r2SCAN_ang3": 2.5, "clean_fault_r2SCAN": {"energy_mJ_per_m2": 186, "expansion_along_the_normal_ang": 0.08, "volume_for_each_site_ang3": 14.01}, "perfect_crystal_r2SCAN": {"space_group": "Fddd (70)", "unstrained_cell_to_which_the_indices_refer": {"a_ang": 8.228, "b_ang": 4.778, "c_ang": 8.523, "alpha": 90.0, "beta": 90.0, "gamma": 90.0}, "bulk_modulus_at_fixed_shape_and_sites_GPa": 151}, "structures_r2SCAN": {"about": "The atoms are those nearest the guest, in Å from it, with z along the fault's normal.", "cell_ang": [[7.115, 4.132, 0.0], [-7.157, 4.132, 0.0], [-1.179, -2.066, 25.653]], "at_a_height_of_1.06_ang": ["Ge 0.000 0.000 0.000", "Si -1.164 0.683 2.188", "Ti 1.223 -0.715 2.157", "Ti -1.166 -0.723 -2.192", "Si 1.264 0.627 -2.184", "Si 0.034 2.725 0.002", "Ti -2.371 1.359 0.031", "Ti 2.403 1.359 0.021", "Si -2.350 -1.475 -0.004", "Ti 0.037 -2.787 0.025", "Si 2.451 -1.469 0.006", "Si 1.169 2.053 2.152", "Si 1.205 -2.046 -2.154", "Si -1.193 -2.085 2.155", "Si -1.196 2.089 -2.152", "Si -3.519 0.614 -2.152", "Ti -3.544 -0.712 2.144", "Ti 1.200 3.414 -2.177", "Si 3.623 0.666 2.153", "Ti 3.601 -0.720 -2.179", "Si 1.265 -3.466 2.154", "Ti 0.019 1.348 -4.296", "Ti -1.159 -0.711 4.314", "Si 1.246 0.684 4.295", "Si 0.070 -1.413 -4.308", "Si 3.562 2.089 -2.161"], "at_the_reference": ["Ge 0.000 0.000 0.000", "Ti -1.214 0.688 -2.146", "Ti -0.008 -1.394 2.148", "Si -0.054 1.386 2.166", "Si 1.180 -0.729 -2.170", "Si 2.357 1.371 0.001", "Ti 2.373 -1.393 -0.007", "Ti -0.034 2.753 0.002", "Ti -2.398 -1.392 -0.002", "Si -0.035 -2.807 0.007", "Si -2.457 1.364 -0.006", "Si -2.370 0.006 2.130", "Si -1.170 -2.060 -2.134", "Si 2.390 0.005 2.131", "Si 1.188 2.075 -2.134", "Ti 3.551 0.683 -2.131", "Si 2.348 -2.777 2.132", "Si -1.246 3.421 -2.135", "Si -2.409 -2.778 2.132", "Si -3.605 -0.710 -2.136", "Ti 1.167 0.674 4.265", "Ti 1.167 0.683 -4.270", "Si -1.226 -0.707 -4.266", "Si -1.228 -0.712 4.268", "Si 0.032 -4.128 2.138", "Si -3.570 2.075 -2.142"]}, "run_times": ["r²SCAN relaxation of the perfect crystal, in the DFT code (6 atoms): 77 s on 8 vCPUs (AMD EPYC).", "a search of a boundary's structures on the learned potential PET-MAD (36 atoms): 45 s on 16 vCPUs (AMD EPYC).", "r²SCAN relaxation of a fault, with single points of it and of the perfect crystal, in the DFT code (36 atoms): 435 s on 16 vCPUs (AMD EPYC).", "a search of a guest's sites and forms on the learned potential PET-MAD (108 atoms): 49 s on 16 vCPUs (AMD EPYC).", "r²SCAN runs of the wide cell without a guest, in the DFT code, 2 runs (108 atoms): 117 to 273 s each on 16 vCPUs (AMD EPYC).", "r²SCAN relaxation and single point of a guest at one site, in the DFT code, 5 runs (108 atoms): 550 to 1,527 s each on 16 vCPUs (AMD EPYC, Intel Xeon, Intel Xeon 6975P-C).", "PBEsol search for the perfect crystal's volume, in the DFT code (6 atoms): 32 s on 8 vCPUs (AMD EPYC).", "PBEsol single points on r²SCAN's structures, in the DFT code, 3 runs (108 atoms): 454 to 463 s each on 16 vCPUs (AMD EPYC, Intel Xeon).", "RPBE search for the perfect crystal's volume, in the DFT code (6 atoms): 28 s on 8 vCPUs (AMD EPYC).", "RPBE single points on r²SCAN's structures, in the DFT code, 3 runs (108 atoms): 478 to 1,205 s each on 16 vCPUs (AMD EPYC, Intel Xeon)."]}